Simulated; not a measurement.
{"formula": "Ca4P6N12S", "space_group": "I-43m", "property": "effective masses", "method": {"name": "r²SCAN without spin–orbit coupling or phonons, as the bare bands' conductivity masses, averaged over each edge's carriers at 300 K", "program": "The DFT code and BoltzTraP2 26.3.1", "known_error": "We have no test on bands as narrow as its holes', whose masses depend strongly on the functional, and whose real carriers often hop as small polarons, while in our tests the electrons' masses of 12 semiconductors were 8% off HSE06's."}, "notes": ["The distance to the next band is the least at one k-point, among the states within 0.1 eV of the edge.", "The remaining notes are on the crystal's structure and ground state.", "The gap in r²SCAN is typically 20 to 30% too narrow, by our tests."], "structure": {"cell": {"a": 8.662}, "sites": [["Ca", "8c", 0.1802, 0.1802, 0.1802], ["P", "12d", 0.25, 0.5, 0], ["N", "24g", 0.1503, 0.1503, 0.4497], ["S", "2a", 0, 0, 0]], "relaxed_in": "r²SCAN", "starting_structure": "a guess, made by putting other elements into another crystal's structure, and relaxing or resizing it with learned potentials"}, "values": {"electron_mass_mₑ": 0.55, "electron_density_of_states_mass_mₑ": 0.54, "effective_density_of_conduction_states_at_300_K_per_cm3": 9.9e+18, "conduction_bottom_at": "Γ", "distance_to_the_next_conduction_band_eV": 0.24, "hole_mass_mₑ": 3.0, "hole_density_of_states_mass_mₑ": 5.5, "effective_density_of_valence_states_at_300_K_per_cm3": 3.2e+20, "valence_top_at": "H", "distance_to_the_next_valence_band_eV": 0.0}, "ground_state": {"method": "r²SCAN", "program": "dft", "energy_above_hull_meV_per_atom": 1, "magnetic_order": "none"}, "notes_on_the_results": {"notes": ["Three bands meet at the valence top."]}, "run_times": {"this_property": ["r²SCAN single point with band energies (23 atoms, 3×3×3 k-mesh, bands at 16 k-points): 15 s on 4 vCPUs (AMD EPYC).", "r²SCAN single point with band energies, 4 runs (23 atoms, 3×3×3 k-mesh): from 12 s (bands at 30 k-points) to 35 s (bands at 320 k-points) on 16 vCPUs (AMD EPYC), summing to 1.7 min.", "BoltzTraP2, band interpolation and Boltzmann transport (23 atoms, 7 bands, 102 irreducible k-points): 4 s on 4 vCPUs (Intel Xeon).", "Together these used 28 vCPU-minutes."]}}